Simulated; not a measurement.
{"series": "On fluorinated β-Ga₂O₃(010), with 11.6 F per nm², one Ga atom takes one THF after another", "what_changes": "their number", "about": "These values are gathered from the members' own records, and the series may have further members that aren't given here. A pair of members is compared in the methods that have both. The methods disagree on it if two put it in opposite orders, each by more than any stated margin, and it's otherwise too close to tell if one is within that margin. Signs are counted likewise. A percentage is null where the mean size is within the margin. Agreement between methods doesn't show that they're right.", "quantities": [{"quantity": "the energy to take up the last ligand, in eV", "methods_and_checks": ["A model of a step in thermal atomic layer etching. Materials and reagents are varied systematically, so this pair needn't be a known or workable etch. Each value is the energy of its equation's right side less the left, so a large positive one is a very unfavourable step. What isn't in square brackets is a gas. Each gas is the one written molecule, though some would condense or form dimers, as those of Al and Ga do strongly. Plane-wave PAW DFT, with no zero-point terms. Learned potentials proposed the structures, r²SCAN+rVV10 converged them, and any other method is a single point on those. RPBE has no dispersion term, so can put a state that dispersion binds, as it does a large adsorbed molecule, far too high. This sort of step hasn't been checked against measurements on surfaces. With two or more ligands on the atom, one search alone can miss a far lower form. "], "members": [{"member": "1", "note": "[surface] + THF → [Ga with 1 THF]. THF is tetrahydrofuran. The whole face can rebuild to a lower form.", "r²SCAN+rVV10": -1.88, "HSE06-D3(BJ)": -1.72, "rev-vdW-DF2": -1.58, "RPBE": -0.65, "ωB97M-V": -1.86}, {"member": "2", "note": "[Ga with 1 THF] + THF → [Ga with 2 THF]. With 2 THF, 2 of the surface's own F have gone to new sites, and that state's energy includes this, on which the methods can differ much. THF is tetrahydrofuran. By a learned potential, the surface with 2 THF on its Ga atom is metastable by about 1.3 eV. The whole face can rebuild to a lower form.", "r²SCAN+rVV10": -0.17, "HSE06-D3(BJ)": -0.2, "rev-vdW-DF2": -0.14, "RPBE": 0.4, "ωB97M-V": -0.11}], "agreement": {"margin": 0.03, "all methods but RPBE": {"on_each_member's_sign": {"agree": 2, "disagree": 0}, "on_each_pair's_order": {"agree": 1, "disagree": 0}}, "all methods": {"on_each_member's_sign": {"agree": 1, "disagree": 1}, "on_each_pair's_order": {"agree": 1, "disagree": 0}}, "HSE06-D3(BJ) against r²SCAN+rVV10": {"on_each_member's_sign": {"agree": 2, "disagree": 0}, "on_each_pair's_order": {"agree": 1, "disagree": 0}, "mean_difference": 0.065, "mean_absolute_difference_as_percent_of_the_mean_size": 9.3, "mean_absolute_difference_in_changes_between_members_as_percent_of_their_mean_size": 11.1}, "rev-vdW-DF2 against r²SCAN+rVV10": {"on_each_member's_sign": {"agree": 2, "disagree": 0}, "on_each_pair's_order": {"agree": 1, "disagree": 0}, "mean_difference": 0.165, "mean_absolute_difference_as_percent_of_the_mean_size": 16.1, "mean_absolute_difference_in_changes_between_members_as_percent_of_their_mean_size": 15.8}, "ωB97M-V against r²SCAN+rVV10": {"on_each_member's_sign": {"agree": 2, "disagree": 0}, "on_each_pair's_order": {"agree": 1, "disagree": 0}, "mean_difference": 0.04, "mean_absolute_difference_as_percent_of_the_mean_size": 3.9, "mean_absolute_difference_in_changes_between_members_as_percent_of_their_mean_size": 2.3}, "RPBE against r²SCAN+rVV10": {"on_each_member's_sign": {"agree": 1, "disagree": 1}, "on_each_pair's_order": {"agree": 1, "disagree": 0}, "mean_difference": 0.9, "mean_absolute_difference_as_percent_of_the_mean_size": 87.8, "mean_absolute_difference_in_changes_between_members_as_percent_of_their_mean_size": 38.6}}}, {"quantity": "the energy for the atom to leave with its ligands, in eV", "methods_and_checks": ["A model of a step in thermal atomic layer etching. Materials and reagents are varied systematically, so this pair needn't be a known or workable etch. Each value is the energy of its equation's right side less the left, so a large positive one is a very unfavourable step. What isn't in square brackets is a gas. Each gas is the one written molecule, though some would condense or form dimers, as those of Al and Ga do strongly. Plane-wave PAW DFT, with no zero-point terms. Learned potentials proposed the structures, r²SCAN+rVV10 converged them, and any other method is a single point on those. RPBE has no dispersion term, so can put a state that dispersion binds, as it does a large adsorbed molecule, far too high. This sort of step hasn't been checked against measurements on surfaces. With two or more ligands on the atom, one search alone can miss a far lower form. "], "members": [{"member": "1", "note": "[Ga with 1 THF] → [vacancy] + GaF₃(THF). In r²SCAN+rVV10 the vacancy can heal by 1.2 eV. The whole face can rebuild to a lower form.", "r²SCAN+rVV10": 5.32, "HSE06-D3(BJ)": 4.7, "rev-vdW-DF2": 4.27, "RPBE": 1.98, "ωB97M-V": 5.3}, {"member": "2", "note": "[Ga with 2 THF] → [vacancy] + GaF₃(THF)₂. With 2 THF, 2 of the surface's own F have gone to new sites, and that state's energy includes this, on which the methods can differ much. By a learned potential, the surface with 2 THF on its Ga atom is metastable by about 1.3 eV. In r²SCAN+rVV10 the vacancy can heal by 1.2 eV. The whole face can rebuild to a lower form.", "r²SCAN+rVV10": 4.62, "HSE06-D3(BJ)": 4.21, "rev-vdW-DF2": 3.72, "RPBE": 1.35, "ωB97M-V": 4.59}], "agreement": {"margin": 0.03, "all methods but RPBE": {"on_each_member's_sign": {"agree": 2, "disagree": 0}, "on_each_pair's_order": {"agree": 1, "disagree": 0}}, "all methods": {"on_each_member's_sign": {"agree": 2, "disagree": 0}, "on_each_pair's_order": {"agree": 1, "disagree": 0}}, "HSE06-D3(BJ) against r²SCAN+rVV10": {"on_each_member's_sign": {"agree": 2, "disagree": 0}, "on_each_pair's_order": {"agree": 1, "disagree": 0}, "mean_difference": -0.515, "mean_absolute_difference_as_percent_of_the_mean_size": 10.4, "mean_absolute_difference_in_changes_between_members_as_percent_of_their_mean_size": 30.0}, "rev-vdW-DF2 against r²SCAN+rVV10": {"on_each_member's_sign": {"agree": 2, "disagree": 0}, "on_each_pair's_order": {"agree": 1, "disagree": 0}, "mean_difference": -0.975, "mean_absolute_difference_as_percent_of_the_mean_size": 19.6, "mean_absolute_difference_in_changes_between_members_as_percent_of_their_mean_size": 21.4}, "ωB97M-V against r²SCAN+rVV10": {"on_each_member's_sign": {"agree": 2, "disagree": 0}, "on_each_pair's_order": {"agree": 1, "disagree": 0}, "mean_difference": -0.025, "mean_absolute_difference_as_percent_of_the_mean_size": 0.5, "mean_absolute_difference_in_changes_between_members_as_percent_of_their_mean_size": 1.4}, "RPBE against r²SCAN+rVV10": {"on_each_member's_sign": {"agree": 2, "disagree": 0}, "on_each_pair's_order": {"agree": 1, "disagree": 0}, "mean_difference": -3.31, "mean_absolute_difference_as_percent_of_the_mean_size": 66.5, "mean_absolute_difference_in_changes_between_members_as_percent_of_their_mean_size": 10.0}}}, {"quantity": "the energy of the whole removal from this site, in eV", "methods_and_checks": ["A model of a step in thermal atomic layer etching. Materials and reagents are varied systematically, so this pair needn't be a known or workable etch. Each value is the energy of its equation's right side less the left, so a large positive one is a very unfavourable step. What isn't in square brackets is a gas. Each gas is the one written molecule, though some would condense or form dimers, as those of Al and Ga do strongly. Plane-wave PAW DFT, with no zero-point terms. Learned potentials proposed the structures, r²SCAN+rVV10 converged them, and any other method is a single point on those. RPBE has no dispersion term, so can put a state that dispersion binds, as it does a large adsorbed molecule, far too high. This sort of step hasn't been checked against measurements on surfaces. With two or more ligands on the atom, one search alone can miss a far lower form. "], "members": [{"member": "1", "note": "[surface] + THF → [vacancy] + GaF₃(THF). In r²SCAN+rVV10 the vacancy can heal by 1.2 eV. The whole face can rebuild to a lower form.", "r²SCAN+rVV10": 3.44, "HSE06-D3(BJ)": 2.99, "rev-vdW-DF2": 2.69, "RPBE": 1.33, "ωB97M-V": 3.44}, {"member": "2", "note": "[surface] + 2 THF → [vacancy] + GaF₃(THF)₂. In r²SCAN+rVV10 the vacancy can heal by 1.2 eV. The whole face can rebuild to a lower form.", "r²SCAN+rVV10": 2.57, "HSE06-D3(BJ)": 2.29, "rev-vdW-DF2": 1.99, "RPBE": 1.1, "ωB97M-V": 2.61}], "agreement": {"margin": 0.03, "all methods but RPBE": {"on_each_member's_sign": {"agree": 2, "disagree": 0}, "on_each_pair's_order": {"agree": 1, "disagree": 0}}, "all methods": {"on_each_member's_sign": {"agree": 2, "disagree": 0}, "on_each_pair's_order": {"agree": 1, "disagree": 0}}, "HSE06-D3(BJ) against r²SCAN+rVV10": {"on_each_member's_sign": {"agree": 2, "disagree": 0}, "on_each_pair's_order": {"agree": 1, "disagree": 0}, "mean_difference": -0.365, "mean_absolute_difference_as_percent_of_the_mean_size": 12.1, "mean_absolute_difference_in_changes_between_members_as_percent_of_their_mean_size": 19.5}, "rev-vdW-DF2 against r²SCAN+rVV10": {"on_each_member's_sign": {"agree": 2, "disagree": 0}, "on_each_pair's_order": {"agree": 1, "disagree": 0}, "mean_difference": -0.665, "mean_absolute_difference_as_percent_of_the_mean_size": 22.1, "mean_absolute_difference_in_changes_between_members_as_percent_of_their_mean_size": 19.5}, "ωB97M-V against r²SCAN+rVV10": {"on_each_member's_sign": {"agree": 2, "disagree": 0}, "on_each_pair's_order": {"agree": 1, "disagree": 0}, "mean_difference": 0.02, "mean_absolute_difference_as_percent_of_the_mean_size": 0.7, "mean_absolute_difference_in_changes_between_members_as_percent_of_their_mean_size": 4.6}, "RPBE against r²SCAN+rVV10": {"on_each_member's_sign": {"agree": 2, "disagree": 0}, "on_each_pair's_order": {"agree": 1, "disagree": 0}, "mean_difference": -1.79, "mean_absolute_difference_as_percent_of_the_mean_size": 59.6, "mean_absolute_difference_in_changes_between_members_as_percent_of_their_mean_size": 73.6}}}]}